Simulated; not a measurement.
{"series": "Single impacts of Xe on bare Pt(111), at 45° from the normal, aimed at point 20 of an evenly scattered sequence", "what_changes": "the impact's energy", "about": "These values are gathered from the members' own records, and the series may have further members that aren't given here. A pair of members is compared in the methods that have both. The methods disagree on it if two put it in opposite orders, each by more than any stated margin, and it's otherwise too close to tell if one is within that margin. Signs are counted likewise. A percentage is null where the mean size is within the margin. Agreement between methods doesn't show that they're right.", "quantities": [{"quantity": "the share of its energy that the projectile takes away, in %", "methods_and_checks": ["Each value is from one trajectory of a neutral atom into a slab at rest, by Born–Oppenheimer dynamics in VASP in the functional that is named. In r²SCAN this method passed our check against measured scattering and trapping of noble gases on Pt and W, which doesn't test damage or sputtering. The periodic cells are small, which can change what leaves and the damage. Such cells were tested against much larger ones with Ar, on a learned potential. Where either cell lost an atom off its top, both lost as many in about 70%. The counts of broken bonds differed by 28% of their mean. Bonds are judged by distance."], "members": [{"member": "4 eV", "note": "In r²SCAN: The Xe is reflected, and keeps 2.11 eV (52.7% of its energy). Nothing else leaves within 437 fs. No bond is left broken or new.", "r²SCAN": 52.7}, {"member": "6.8 eV", "note": "In r²SCAN: The Xe is reflected, and keeps 3.23 eV (47.5% of its energy). Nothing else leaves within 380 fs. No bond is left broken or new.", "r²SCAN": 47.5, "PBEsol": 42.3, "RPBE": 56.8}, {"member": "14.3 eV", "note": "In r²SCAN: The Xe is reflected, and keeps 6.10 eV (42.6% of its energy). Nothing else leaves within 314 fs. No bond is left broken or new.", "r²SCAN": 42.6}]}, {"quantity": "the projectile's greatest depth beneath the host's highest atom, in Å", "methods_and_checks": ["Each value is from one trajectory of a neutral atom into a slab at rest, by Born–Oppenheimer dynamics in VASP in the functional that is named. In r²SCAN this method passed our check against measured scattering and trapping of noble gases on Pt and W, which doesn't test damage or sputtering."], "members": [{"member": "4 eV", "r²SCAN": -1.98}, {"member": "6.8 eV", "r²SCAN": -1.84, "PBEsol": -1.81, "RPBE": -1.92}, {"member": "14.3 eV", "r²SCAN": -1.67}]}, {"quantity": "the greatest kinetic energy of any of the slab's atoms, in eV", "methods_and_checks": ["Each value is from one trajectory of a neutral atom into a slab at rest, by Born–Oppenheimer dynamics in VASP in the functional that is named. In r²SCAN this method passed our check against measured scattering and trapping of noble gases on Pt and W, which doesn't test damage or sputtering."], "members": [{"member": "4 eV", "r²SCAN": 0.8}, {"member": "6.8 eV", "r²SCAN": 2.04, "PBEsol": 2.35, "RPBE": 1.64}, {"member": "14.3 eV", "r²SCAN": 5.86}]}, {"quantity": "the potential energy at the step with the greatest force on the projectile, in eV", "methods_and_checks": ["Single points in VASP on structures from one r²SCAN trajectory for each member, counted from the slab at rest and the projectile far away. All the methods share those structures, and what an impact leaves is partly chance, so their agreement doesn't make a jump between members a trend. No such energy has been checked against a measurement."], "members": [{"member": "4 eV", "r²SCAN": 1.9, "r²SCAN+rVV10": 1.57, "PBEsol": 1.4, "RPBE": 2.68}, {"member": "6.8 eV", "r²SCAN": 3.36, "r²SCAN+rVV10": 3.01, "PBEsol": 2.76, "RPBE": 4.18}, {"member": "14.3 eV", "r²SCAN": 6.91, "r²SCAN+rVV10": 6.56, "PBEsol": 6.21, "RPBE": 7.86}], "agreement": {"margin": 0.2, "all methods": {"on_each_member's_sign": {"agree": 3, "disagree": 0}, "on_each_pair's_order": {"agree": 3, "disagree": 0}}, "r²SCAN+rVV10 against r²SCAN": {"on_each_member's_sign": {"agree": 3, "disagree": 0}, "on_each_pair's_order": {"agree": 3, "disagree": 0}, "mean_difference": -0.343, "mean_absolute_difference_as_percent_of_the_mean_size": 8.5, "mean_absolute_difference_in_changes_between_members_as_percent_of_their_mean_size": 0.4}, "PBEsol against r²SCAN": {"on_each_member's_sign": {"agree": 3, "disagree": 0}, "on_each_pair's_order": {"agree": 3, "disagree": 0}, "mean_difference": -0.6, "mean_absolute_difference_as_percent_of_the_mean_size": 14.8, "mean_absolute_difference_in_changes_between_members_as_percent_of_their_mean_size": 4.0}, "RPBE against r²SCAN": {"on_each_member's_sign": {"agree": 3, "disagree": 0}, "on_each_pair's_order": {"agree": 3, "disagree": 0}, "mean_difference": 0.85, "mean_absolute_difference_as_percent_of_the_mean_size": 21.0, "mean_absolute_difference_in_changes_between_members_as_percent_of_their_mean_size": 3.4}}}]}